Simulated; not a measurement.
{"material": "F-43m AlSb(110) on P4₂/mnm GeO₂(110)", "family": "junctions of semiconductors and insulators", "design": {"substrate": "GeO2", "film": "AlSb", "fit": 1}, "method": "One abrupt interface between two stoichiometric slabs in vacuum, at 0 K, with the film strained to the substrate. Indices are on the axes of each space group's standard setting. Each crystal was relaxed beforehand in r²SCAN+rVV10 in VASP. The learned potential PET-MAD ranked its faces and endings, and with D3 chose the arrangement, and but for magnetic metals and some other magnets set the film's thinning and inner displacements and each slab's far face, which DFT holds as they are. r²SCAN+rVV10 in our DFT code (PAW, 480 eV, dipole correction) relaxed up to 6 Å on each side of the interface, and the same atoms of each slab alone, for up to three pairs of endings. The values are those of the pair with the highest work of separation less the cost of its two cuts, which is the potential's less what the bare slabs gain in DFT. Band edges are those of the unstrained bulk crystals in HSE06, plus any spin–orbit shift from r²SCAN in VASP, lined up by the atoms' potentials in each slab's middle, and followed to the interface along any field there.", "check_against_measurements": {"summary": "The valence offsets were compared with published measurements on 103 pairs, whatever face was measured, and the conduction offsets on 40, many of them derived from measured gaps. They were 0.91 and 0.93 eV off (root mean square). Half of the valence offsets were within 0.38 eV, but 19 missed by over 1 eV, and the worst by 3.9 eV. Sorted afterwards, those with a face that is said to be made neutral by a partly filled plane, or with a warning of a field, did no better than predicting no change, and those with a gap of over 6 eV were about 1.2 eV off. The work and the dipole are unchecked. About a fifth of the library was added after this comparison: most of its magnets, ordered alloys and semimetals, every crystal of over 24 atoms, and those with Pr, Nd or a noble gas.", "properties": {"valence offset": {"bar": "missed, with a mean error in a change of 0.92 eV, against a bar of 0.35 and 1.76 for predicting no change", "least_change_taken_as_resolved": "0.95 eV"}, "conduction offset": {"bar": "missed, with a mean error in a change of 0.70 eV, against a bar of 0.35 and 1.42 for predicting no change", "least_change_taken_as_resolved": "0.95 eV"}}}, "known_limit": "Our DFT code often warns that a k-mesh, which is shifted off Γ, lacks the crystal's symmetry. For 107 bulk crystals with that warning, the HSE06 gaps were within 0.1 eV of VASP's. Its effect on the slabs is untested.", "warnings": ["Nothing tests how far the two crystals would react in time, or whether this interface could be grown. Other faces, endings or oxygen contents can give very different values."], "substrate": {"formula": "GeO2", "space_group": "P4_2/mnm", "lattice_lengths_A": [4.4, 4.4, 2.875], "face": "(110)", "cells_in_the_ending": 1, "outer_planes_before_relaxing": "O, Ge₂O₂ at 1.2 Å, O at 2.4 Å", "on_the_relaxed_bare_face": "each element's outermost atom lies at a depth of 0.0 Å for O and 1.1 Å for Ge", "hse06_gap_eV": 3.75, "r2scan_rvv10_gap_without_spin_orbit_coupling_eV": 2.51, "spin_orbit_coupling_included": true, "bare_ionisation_energy_eV": 9.32, "bare_electron_affinity_eV": 5.57}, "film": {"formula": "AlSb", "space_group": "F-43m", "lattice_lengths_A": [6.165, 6.165, 6.165], "face": "(110)", "cells_in_the_ending": 1, "outer_planes_before_relaxing": "AlSb, AlSb at 2.2 Å", "on_the_relaxed_bare_face": "each element's outermost atom lies at a depth of 0.0 Å for Sb and 0.8 Å for Al", "note": "The lattice lengths are the unstrained crystal's, and the bare levels the strained film's.", "hse06_gap_eV": 1.55, "r2scan_rvv10_gap_without_spin_orbit_coupling_eV": 1.45, "spin_orbit_coupling_included": true, "bare_ionisation_energy_eV": 5.06, "bare_electron_affinity_eV": 3.5}, "fit": "2 cells of AlSb(110) on 3 of GeO₂(110), with [001] along [1-10], in 53.7 Å² and 152 atoms; the film is strained by +0.9% and −1.1% in the plane and −0.1% along its normal", "values": {"valence_offset_eV": 3.28, "conduction_offset_eV": 1.08, "work_of_separation_J_per_m2": 1.5, "shortest_distance_across_A": 1.83, "interface_dipole_eV": -0.99, "alignment": "staggered (type II), with the lower conduction edge in GeO₂ and the higher valence edge in AlSb"}, "standard_errors": {}, "definitions": {"valence_offset_eV": "The film's valence edge less the substrate's.", "conduction_offset_eV": "The film's conduction edge less the substrate's.", "work_of_separation_J_per_m2": "The energy to part the interface into two relaxed slabs, with the film still strained.", "shortest_distance_across_A": "The shortest distance between an atom of the substrate and one of the film.", "interface_dipole_eV": "How far joining raises the film's levels against the substrate's, from where a common vacuum level puts them."}, "search": ["the learned potential PET-MAD, with D3's dispersion, relaxed 32 placings, and has a work of separation of 1.33 J/m² for this one", "GeO₂ ends, before relaxing and in one cell of its face, in O, Ge₂O₂ at 1.2 Å, O at 2.4 Å", "AlSb ends, before relaxing and in one cell of its face, in AlSb, AlSb at 2.2 Å"], "other_endings": [], "bonding": "shortest distance across 1.83 Å (Al–O, the film's atom first); contacts within 1.17 times their covalent radii and 0.7 Å of both atoms' shortest: Al–O 5.6 per nm² at 1.83–1.95 Å, Sb–Ge 3.7 per nm² at 2.74 Å", "structure": {"cell_A": [[0.0, 6.222, 0.0], [-8.626, 0.0, 0.0], [0.0, 0.0, 56.0]], "symbols": "O Ge Ge O O O O Ge Ge O O O O Ge Ge O O O O Ge Ge O O O O Ge Ge O O O O Ge Ge O O O O Ge Ge O O O O Ge Ge O O O O Ge Ge O O O O Ge Ge O O O O Ge Ge O O O O Ge Ge O O O O Ge Ge O O O O Ge Ge O O O O Ge Ge O O O O Ge Ge O O O O Ge Ge O O O O Ge Ge O O O Al Sb Al Sb Al Sb Al Sb Al Sb Al Sb Al Sb Al Sb Al Sb Al Sb Al Sb Al Sb Al Sb Al Sb Al Sb Al Sb Al Sb Al Sb Al Sb Al Sb Al Sb Al Sb", "substrate_atoms": 108, "positions_from_the_learned_potential_A": [[-5.75, 0.0, 7.27], [-5.75, 3.11, 8.65], [-4.32, 6.22, 8.34], [-4.31, 1.96, 8.37], [-4.31, 4.26, 8.36], [-5.75, 6.22, 9.71], [-5.75, 3.11, 10.45], [-5.75, 6.22, 11.58], [-4.31, 3.11, 11.69], [-4.31, 5.0, 11.64], [-4.31, 1.22, 11.63], [-5.75, 3.11, 12.85], [-5.75, 0.0, 13.54], [-5.75, 3.11, 14.75], [-4.31, 0.0, 14.75], [-4.31, 1.9, 14.75], [-4.31, 4.32, 14.75], [-5.75, 0.0, 15.96], [-5.75, 3.11, 16.65], [-5.75, 0.0, 17.86], [-4.31, 3.11, 17.86], [-4.31, 5.01, 17.86], [-4.31, 1.21, 17.86], [-5.75, 3.11, 19.07], [-5.75, 0.0, 19.76], [-5.76, 3.11, 20.94], [-4.31, 0.0, 21.02], [-4.31, 1.91, 20.99], [-4.31, 4.32, 21.01], [-5.78, 0.02, 22.23], [-5.79, 3.06, 22.86], [-5.76, 6.19, 24.21], [-4.31, 3.03, 23.96], [-4.31, 4.97, 24.07], [-4.31, 1.16, 24.13], [-5.63, 3.12, 25.31], [-2.88, 0.0, 7.27], [-2.88, 3.11, 8.65], [-1.44, 6.22, 8.34], [-1.44, 1.96, 8.37], [-1.44, 4.26, 8.36], [-2.87, 6.22, 9.71], [-2.88, 3.11, 10.45], [-2.88, 6.22, 11.58], [-1.44, 3.11, 11.69], [-1.44, 5.0, 11.64], [-1.44, 1.22, 11.63], [-2.88, 3.11, 12.85], [-2.88, 0.0, 13.54], [-2.88, 3.11, 14.75], [-1.44, 0.0, 14.75], [-1.44, 1.9, 14.75], [-1.44, 4.32, 14.75], [-2.88, 0.0, 15.96], [-2.88, 3.11, 16.65], [-2.88, 0.0, 17.86], [-1.44, 3.11, 17.86], [-1.44, 5.01, 17.86], [-1.44, 1.21, 17.86], [-2.88, 3.11, 19.07], [-2.88, 0.0, 19.76], [-2.87, 3.11, 20.94], [-1.46, 0.0, 20.92], [-1.44, 1.9, 20.96], [-1.43, 4.32, 20.99], [-2.85, 0.01, 22.23], [-2.83, 3.06, 22.86], [-2.87, 6.19, 24.21], [-1.44, 3.1, 24.13], [-1.37, 5.0, 24.04], [-1.37, 1.2, 24.2], [-3.0, 3.12, 25.31], [-0.0, 0.0, 7.27], [-0.0, 3.11, 8.65], [-7.19, 6.22, 8.34], [-7.19, 1.96, 8.37], [-7.19, 4.26, 8.36], [-8.63, 6.22, 9.71], [-0.0, 3.11, 10.45], [-0.0, 6.22, 11.58], [-7.19, 3.11, 11.69], [-7.19, 5.0, 11.64], [-7.19, 1.22, 11.63], [0.0, 3.11, 12.85], [0.0, 0.0, 13.54], [0.0, 3.11, 14.75], [-7.19, 0.0, 14.75], [-7.19, 1.9, 14.75], [-7.19, 4.32, 14.75], [0.0, 0.0, 15.96], [0.0, 3.11, 16.65], [0.0, 0.0, 17.86], [-7.19, 3.11, 17.86], [-7.19, 5.01, 17.86], [-7.19, 1.21, 17.86], [0.0, 3.11, 19.07], [0.0, 0.0, 19.76], [-0.0, 3.11, 20.95], [-7.16, 0.0, 20.92], [-7.19, 1.9, 20.96], [-7.19, 4.32, 20.99], [-0.0, 0.04, 22.1], [-0.0, 3.05, 22.91], [-8.63, 0.02, 23.85], [-7.19, 3.1, 24.13], [-7.26, 5.0, 24.04], [-7.26, 1.2, 24.2], [-8.63, 3.2, 25.39], [-0.02, 4.73, 47.91], [-2.17, 5.99, 48.73], [-2.16, 1.1, 46.41], [-0.01, 2.67, 46.27], [-0.01, 4.26, 44.11], [-2.16, 5.83, 44.16], [-2.17, 1.13, 41.96], [-0.01, 2.69, 41.96], [-0.01, 4.24, 39.78], [-2.17, 5.8, 39.78], [-2.17, 1.13, 37.6], [-0.01, 2.69, 37.6], [-0.01, 4.24, 35.43], [-2.17, 5.8, 35.43], [-2.17, 1.13, 33.25], [-0.01, 2.69, 33.25], [-0.01, 4.23, 31.07], [-2.15, 5.8, 31.08], [-2.18, 1.15, 28.91], [-0.01, 2.68, 28.92], [-0.01, 4.34, 26.82], [-2.36, 5.73, 26.88], [-4.33, 4.73, 47.91], [-6.48, 5.99, 48.73], [-6.48, 1.1, 46.41], [-4.32, 2.67, 46.27], [-4.32, 4.26, 44.11], [-6.48, 5.83, 44.16], [-6.48, 1.13, 41.96], [-4.32, 2.69, 41.96], [-4.32, 4.24, 39.78], [-6.48, 5.8, 39.78], [-6.48, 1.13, 37.6], [-4.32, 2.69, 37.6], [-4.32, 4.24, 35.43], [-6.48, 5.8, 35.43], [-6.48, 1.13, 33.25], [-4.32, 2.69, 33.25], [-4.32, 4.26, 31.06], [-6.49, 5.8, 31.08], [-6.47, 1.15, 28.91], [-4.32, 2.65, 28.95], [-4.32, 3.83, 26.56], [-6.27, 5.73, 26.88]], "relaxed_positions_A": [[-5.75, 0.0, 7.27], [-5.75, 3.11, 8.65], [-4.32, 6.22, 8.34], [-4.31, 1.96, 8.37], [-4.31, 4.26, 8.36], [-5.75, 6.22, 9.71], [-5.75, 3.11, 10.45], [-5.75, 6.22, 11.58], [-4.31, 3.11, 11.69], [-4.31, 5.0, 11.64], [-4.31, 1.22, 11.63], [-5.75, 3.11, 12.85], [-5.75, 0.0, 13.54], [-5.75, 3.11, 14.75], [-4.31, 0.0, 14.75], [-4.31, 1.9, 14.75], [-4.31, 4.32, 14.75], [-5.75, 0.0, 15.96], [-5.75, 3.11, 16.65], [-5.75, 0.0, 17.86], [-4.31, 3.11, 17.86], [-4.31, 5.01, 17.86], [-4.31, 1.21, 17.86], [-5.75, 3.11, 19.07], [-5.75, 0.0, 19.76], [-5.76, 3.11, 20.95], [-4.31, 0.0, 21.05], [-4.31, 1.9, 20.97], [-4.31, 4.32, 20.99], [-5.78, 0.02, 22.22], [-5.78, 3.06, 22.85], [-5.76, 6.2, 24.26], [-4.31, 3.03, 23.96], [-4.31, 4.97, 24.08], [-4.31, 1.17, 24.11], [-5.62, 3.1, 25.31], [-2.88, 0.0, 7.27], [-2.88, 3.11, 8.65], [-1.44, 6.22, 8.34], [-1.44, 1.96, 8.37], [-1.44, 4.26, 8.36], [-2.87, 6.22, 9.71], [-2.88, 3.11, 10.45], [-2.88, 6.22, 11.58], [-1.44, 3.11, 11.69], [-1.44, 5.0, 11.64], [-1.44, 1.22, 11.63], [-2.88, 3.11, 12.85], [-2.88, 0.0, 13.54], [-2.88, 3.11, 14.75], [-1.44, 0.0, 14.75], [-1.44, 1.9, 14.75], [-1.44, 4.32, 14.75], [-2.88, 0.0, 15.96], [-2.88, 3.11, 16.65], [-2.88, 0.0, 17.86], [-1.44, 3.11, 17.86], [-1.44, 5.01, 17.86], [-1.44, 1.21, 17.86], [-2.88, 3.11, 19.07], [-2.88, 0.0, 19.76], [-2.86, 3.11, 20.96], [-1.47, 0.0, 20.94], [-1.43, 1.9, 20.95], [-1.43, 4.32, 20.98], [-2.85, 0.02, 22.21], [-2.83, 3.06, 22.86], [-2.86, 6.2, 24.26], [-1.44, 3.1, 24.14], [-1.37, 5.0, 24.03], [-1.37, 1.21, 24.19], [-3.0, 3.1, 25.31], [-0.0, 0.0, 7.27], [-0.0, 3.11, 8.65], [-7.19, 6.22, 8.34], [-7.19, 1.96, 8.37], [-7.19, 4.26, 8.36], [-8.63, 6.22, 9.71], [-0.0, 3.11, 10.45], [-0.0, 6.22, 11.58], [-7.19, 3.11, 11.69], [-7.19, 5.0, 11.64], [-7.19, 1.22, 11.63], [0.0, 3.11, 12.85], [0.0, 0.0, 13.54], [0.0, 3.11, 14.75], [-7.19, 0.0, 14.75], [-7.19, 1.9, 14.75], [-7.19, 4.32, 14.75], [0.0, 0.0, 15.96], [0.0, 3.11, 16.65], [0.0, 0.0, 17.86], [-7.19, 3.11, 17.86], [-7.19, 5.01, 17.86], [-7.19, 1.21, 17.86], [0.0, 3.11, 19.07], [0.0, 0.0, 19.76], [0.0, 3.11, 20.98], [-7.16, 0.0, 20.94], [-7.19, 1.9, 20.94], [-7.19, 4.32, 20.98], [0.0, 0.04, 22.1], [-0.0, 3.05, 22.9], [-8.63, 0.02, 23.86], [-7.18, 3.11, 24.14], [-7.25, 5.01, 24.03], [-7.26, 1.21, 24.19], [-8.62, 3.2, 25.38], [-0.01, 4.74, 47.92], [-2.16, 6.0, 48.74], [-2.16, 1.11, 46.42], [-0.0, 2.68, 46.28], [-0.0, 4.27, 44.12], [-2.16, 5.84, 44.17], [-2.16, 1.14, 41.97], [-0.0, 2.7, 41.97], [-0.0, 4.25, 39.79], [-2.16, 5.81, 39.79], [-2.16, 1.14, 37.61], [-0.0, 2.7, 37.61], [-0.0, 4.25, 35.44], [-2.16, 5.81, 35.44], [-2.16, 1.14, 33.26], [-0.0, 2.7, 33.26], [-0.0, 4.24, 31.09], [-2.14, 5.81, 31.09], [-2.18, 1.17, 28.94], [-0.0, 2.7, 28.92], [0.0, 4.33, 26.82], [-2.35, 5.7, 26.9], [-4.32, 4.74, 47.92], [-6.48, 6.0, 48.74], [-6.47, 1.11, 46.42], [-4.31, 2.68, 46.28], [-4.32, 4.27, 44.12], [-6.47, 5.84, 44.17], [-6.47, 1.14, 41.97], [-4.32, 2.7, 41.97], [-4.32, 4.25, 39.79], [-6.47, 5.81, 39.79], [-6.47, 1.14, 37.61], [-4.32, 2.7, 37.61], [-4.32, 4.25, 35.44], [-6.47, 5.81, 35.44], [-6.47, 1.14, 33.26], [-4.32, 2.7, 33.26], [-4.31, 4.27, 31.08], [-6.49, 5.81, 31.09], [-6.45, 1.17, 28.94], [-4.31, 2.68, 28.94], [-4.31, 3.82, 26.56], [-6.27, 5.7, 26.91]], "largest_force_eV_per_A": 0.141}, "run_times": ["structure search with the learned potential PET-MAD and D3 (152 atoms): 464 s on 16 vCPUs (AMD EPYC).", "r²SCAN+rVV10 potentials and edges of a bulk crystal in our DFT code, 2 runs (2 to 6 atoms): 4 to 8 s each on 16 vCPUs (AMD EPYC).", "HSE06 band edges of a bulk crystal in our DFT code, 2 runs (2 to 6 atoms): 5 to 15 s each on 16 vCPUs (AMD EPYC).", "r²SCAN+rVV10 relaxation of a slab in our DFT code, 3 runs (44 to 152 atoms): 20 to 613 s each on 16 vCPUs (AMD EPYC).", "r²SCAN+rVV10 single point of a slab in our DFT code, 3 runs (44 to 152 atoms): 23 to 250 s each on 16 vCPUs (AMD EPYC)."]}